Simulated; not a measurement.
{"formula": "Cs3GdP2S8", "space_group": "P2_1", "property": "magnetic ground state among collinear orders", "method": {"name": "r²SCAN+rVV10", "program": "dft", "known_error": "On compounds whose moments are Gd's in our tests, it told rightly whether a magnet has a net moment or is an antiferromagnet in 74 of 88, and gave a net moment to 14 of the 68 antiferromagnets. Its competing phases and elements may have used any of our builds. Put on one zero, their energies agreed within 0.13 meV per atom in nine of ten, but about one magnetic run in fifty ended in another state."}, "notes": ["The moments are spins alone, and a site's is that within a sphere whose radius is about 0.4 of its atom's shortest bond.", "The gap in r²SCAN+rVV10 is typically 20 to 30% too narrow, by our tests."], "caution": "Some of these results are doubtful; see the notes after them.", "values": {"magnetic_order": "ferromagnetic", "kind_of_order_is_decided_in_this_method": false, "net_moment_μB_per_formula_unit": 7.0, "magnetisation_T": 0.21, "site_moments_μB": {"Gd": 6.98}, "list_of_orders": [{"order": "spins opposed in half of the Gd–Gd pairs at 5.29 Å, half at 9.15 Å and half at 9.17 Å", "energy_meV_per_magnetic_atom": -0.1}, {"order": "spins opposed in all of the Gd–Gd pairs at 5.29 Å, all at 9.15 Å and all at 9.17 Å", "energy_meV_per_magnetic_atom": 0.0}, {"order": "spins opposed in all of the Gd–Gd pairs at 5.29 Å, none at 9.15 Å and none at 9.17 Å", "energy_meV_per_magnetic_atom": 0.0}, {"order": "spins opposed in all of the Gd–Gd pairs at 5.29 Å, all at 9.15 Å and none at 9.17 Å", "energy_meV_per_magnetic_atom": 0.0}, {"order": "parallel spins", "energy_meV_per_magnetic_atom": 0}]}, "structure": {"cell": {"a": 9.815, "b": 6.88, "c": 11.68, "beta": 90.17}, "sites": [["Cs", "2a", 0.0984, 0.0001, 0.3417], ["Cs", "2a", 0.1262, 0.5, 0.0799], ["Cs", "2a", 0.3477, 0.504, 0.5535], ["Gd", "2a", 0.3949, 0.9828, 0.8518], ["P", "2a", 0.1433, 0.0037, 0.6882], ["P", "2a", 0.4091, 0.0239, 0.1539], ["S", "2a", 0.0411, 0.5057, 0.387], ["S", "2a", 0.1671, 0.7587, 0.7887], ["S", "2a", 0.173, 0.2397, 0.7936], ["S", "2a", 0.2375, 0.003, 0.055], ["S", "2a", 0.3107, 0.0023, 0.5848], ["S", "2a", 0.4008, 0.26, 0.2605], ["S", "2a", 0.4354, 0.5834, 0.9581], ["S", "2a", 0.4325, 0.777, 0.2487]], "relaxed_in": "r²SCAN+rVV10", "starting_structure": "a guess, made by putting other elements into another crystal's structure, and relaxing or resizing it with learned potentials"}, "ground_state": {"method": "r²SCAN+rVV10", "program": "dft", "energy_above_hull_meV_per_atom": 0}, "notes_on_the_results": {"notes": ["By their coarse meshes of k-points, the list's energies can be several meV off.", "The lowest orders that were compared lie within 1 meV per magnetic atom of each other, so in this method the crystal would order only below about 10 K, if at all, unless other pairs of spins couple more strongly.", "The magnetic order is undecided, since the lowest states are too close to rank with confidence. One of them has opposed spins and no net moment, and the values are for another.", "This is the lowest state found from nine collinear starts. The list's distances and energies, per Gd, are from rougher runs with fewer k-points, on the structure relaxed from parallel spins. The differences below zero are too small for those runs to tell, and the lowest had no final run. The gap depends on the order: in r²SCAN+rVV10 and on the same k-points, another state, with opposed spins and no net moment, has a gap that is 0.08 eV wider. The list leaves out further states, from 0.0 up."]}}